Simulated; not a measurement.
{"property": "energy of slip along a plane", "host": "CoSi", "host_structure": "B20", "slip": "slip by [0 1 0] on (0 0 1)", "series": ["The slip by [0 1 0] on (0 0 1) in B20 crystals", "Slip in B20 CoSi"], "definition": "It's the generalised stacking-fault energy: the excess over the perfect crystal, for each unit of area, as the crystal above a plane slips on that below. Its highest value is the unstable fault energy, and isn't a dislocation's Peierls barrier. On the straight path the atoms and the cell relax only along the normal. No atom relaxes along the vector, and the plane keeps its smallest cell, so a lower route may exist. This slip was chosen for its wide gap and short vector, and needn't be one that the crystal uses. Where the plane has unlike gaps between its layers of atoms, the curve is for one of them, which the structure shows.", "method": "r²SCAN, with plane waves and PAW, in a leaning periodic cell of 40 atoms with no vacuum, and one slip plane in its 22 Å. The learned potential PET-MAD mapped 165 shifts, up to 1.5 Å to either side of the straight path, in each of 2 gaps between atomic planes, and chose the gap. It found no route over 4% lower, and r²SCAN's top fell by under 2% when it was shaken and freed sideways. The plane waves faded out smoothly about a cutoff of 510 eV, with Gaussian smearing of 0.2 eV, and energies are taken to zero width. It was relaxed on 8×8×2 k-points, and its energy is on 13×13×2. The DFT code's search for lower electronic states ran on each final structure, on the coarser mesh, and included magnetic ones. PBEsol, RPBE and LDA repeated the highest points as single points on r²SCAN's structures, at 390, 390 and 390 eV. The structures were scaled by 1.001 for PBEsol, 1.017 for RPBE and 0.993 for LDA, which brings the pure host to that functional's own volume. There is no spin–orbit coupling, and no vibration or temperature. Neighbours are listed out to 2.80 Å, or to 1.22 times the nearest one's distance if that is more.", "known_errors": "The energy of slip hasn't been checked against measurements. Cells half as long again moved six curves' tops by 0.3% on average. A search on a wider grid, with about four times the points, found no lower unbroken path for any of 20 curves drawn at random.", "geometry_r2SCAN": {"vector_in_the_printed_cells_ang": [0.0, -4.383, 0.0], "its_length_ang": 4.383, "gap_between_the_atomic_planes_ang": 1.276}, "straight_path": {"highest_energy_mJ_per_m2": {"r2SCAN": 1862, "PBEsol": 1822, "RPBE": 1565, "LDA": 1871}, "agreement": "The methods agree on the sign. They span 306, or 17% of their mean size.", "its_share_of_the_vector": 0.29, "steepest_slope_r2SCAN_GPa": 25.19, "curve_r2SCAN": {"share_of_the_vector": [0.062, 0.125, 0.188, 0.25, 0.29, 0.312, 0.375, 0.438, 0.5, 0.562, 0.625, 0.688, 0.75, 0.812, 0.875, 0.938], "energy_mJ_per_m2": [296, 950, 1515, 1810, 1862, 1846, 1646, 1265, 797, 463, 522, 902, 1196, 1161, 774, 260], "restoring_stress_GPa": [19.89, 24.01, 15.33, 5.93, 0.08, -3.1, -10.78, -16.07, -16.1, -6.12, 9.81, 14.34, 5.92, -8.15, -18.27, -16.67], "expansion_along_the_normal_ang": [0.05, 0.17, 0.3, 0.38, 0.4, 0.4, 0.36, 0.28, 0.18, 0.09, 0.08, 0.12, 0.15, 0.14, 0.08, 0.03], "shortest_distance_across_the_plane_ang": ["Si–Co 2.19", "Si–Co 2.18", "Si–Co 2.21", "Si–Co 2.24", "Co–Si 2.25", "Co–Si 2.25", "Si–Co 2.23", "Co–Si 2.21", "Si–Co 2.21", "Co–Si 2.25", "Si–Co 2.33", "Si–Co 2.32", "Si–Co 2.34", "Si–Co 2.33", "Si–Co 2.29", "Si–Co 2.28"]}, "at_the_highest_point_r2SCAN": {"on_the_coarser_mesh_mJ_per_m2": 1862, "nearest_inequivalent_atoms": [{"element": "Si", "height_ang": -3.07, "neighbours_ang": "1 Co at 2.290, 2 Co at 2.314, 1 Co at 2.320, 1 Co at 2.326, 2 Co at 2.402, 1 Si at 2.692, 2 Si at 2.712, 1 Si at 2.720, 2 Si at 2.731", "bader_charge_e": 0.57}, {"element": "Co", "height_ang": -3.04, "neighbours_ang": "2 Si at 2.307, 1 Si at 2.313, 1 Si at 2.326, 2 Si at 2.393, 1 Si at 2.401, 1 Co at 2.646, 1 Co at 2.686, 2 Co at 2.692, 2 Co at 2.702", "bader_charge_e": -0.52}, {"element": "Co", "height_ang": -1.75, "neighbours_ang": "1 Si at 2.290, 2 Si at 2.308, 1 Si at 2.315, 1 Si at 2.395, 1 Si at 2.402, 2 Co at 2.671, 1 Co at 2.697, 2 Co at 2.702", "bader_charge_e": -0.42}, {"element": "Si", "height_ang": -1.66, "neighbours_ang": "1 Co at 2.272, 1 Co at 2.315, 1 Co at 2.326, 1 Co at 2.361, 1 Co at 2.402, 1 Co at 2.443, 3 Si at 2.694, 2 Si at 2.731, 1 Si at 2.741", "bader_charge_e": 0.5}, {"element": "Co", "height_ang": -0.91, "neighbours_ang": "1 Si at 2.247, 1 Si at 2.272, 1 Si at 2.313, 1 Si at 2.326, 1 Si at 2.361, 1 Si at 2.401, 1 Co at 2.646, 2 Co at 2.671", "bader_charge_e": -0.61}, {"element": "Si", "height_ang": -0.9, "neighbours_ang": "1 Co at 2.247, 2 Co at 2.308, 1 Co at 2.313, 1 Co at 2.395, 1 Co at 2.401, 4 Si at 2.694", "bader_charge_e": 0.47}], "cell_ang": [[4.383, 0.0, 0.0], [0.0, 4.383, 0.0], [0.0, -1.271, 22.313]], "atoms_ang": ["Co 2.830 0.638 0.589", "Si 3.697 2.877 0.637", "Si 0.685 0.685 1.457", "Co 1.553 2.830 1.504", "Co 3.744 3.744 2.780", "Si 2.877 1.506 2.830", "Si 1.506 3.697 3.645", "Co 0.638 1.553 3.695", "Co 2.830 0.638 4.971", "Si 3.697 2.877 5.027", "Si 0.685 0.685 5.846", "Co 1.553 2.830 5.875", "Co 3.744 3.744 7.164", "Si 2.877 1.506 7.254", "Si 1.506 3.697 8.013", "Co 0.638 1.553 8.004", "Co 2.830 3.750 9.828", "Si 3.697 1.606 9.819", "Si 0.685 -0.586 10.577", "Co 1.553 1.559 10.667", "Co 3.744 2.473 11.957", "Si 2.877 0.235 11.986", "Si 1.506 2.426 12.805", "Co 0.638 0.282 12.861", "Co 2.830 -0.633 14.136", "Si 3.697 1.606 14.187", "Si 0.685 -0.586 15.002", "Co 1.553 1.559 15.052", "Co 3.744 2.473 16.328", "Si 2.877 0.235 16.374", "Si 1.506 2.426 17.195", "Co 0.638 0.282 17.243", "Co 2.830 -0.633 18.519", "Si 3.697 1.606 18.566", "Si 0.685 -0.586 19.387", "Co 1.553 1.559 19.434", "Co 3.744 2.473 20.710", "Si 2.877 0.235 20.758", "Si 1.506 2.426 21.578", "Co 0.638 0.282 21.625"]}}, "perfect_crystal_r2SCAN": {"space_group": "P2_13 (198)", "unstrained_cell_to_which_the_indices_refer": {"a_ang": 4.383, "b_ang": 4.383, "c_ang": 4.383, "alpha": 90.0, "beta": 90.0, "gamma": 90.0}, "bulk_modulus_at_fixed_shape_and_sites_GPa": 251, "atoms": [{"element": "Co", "neighbours_ang": "1 Si at 2.293, 3 Si at 2.313, 3 Si at 2.401, 6 Co at 2.696", "bader_charge_e": -0.52}, {"element": "Si", "neighbours_ang": "1 Co at 2.293, 3 Co at 2.313, 3 Co at 2.401, 6 Si at 2.712", "bader_charge_e": 0.52}]}, "notes_on_the_results": {"doubts": ["For 4 of the structures r²SCAN's search found a state with moments on most atoms of an element, of up to 0.3 μB, and up to 0.2 meV an atom lower. The host isn't a magnet, so that was taken as the functional's error, and the state without spin is given."]}, "run_times": ["r²SCAN relaxation of the perfect crystal, in the DFT code (8 atoms): 61 s on 8 vCPUs (AMD EPYC).", "a search of paths of slip on the learned potential PET-MAD (24 atoms): 80 s on 16 vCPUs (AMD EPYC).", "r²SCAN single points of the perfect crystal, in the DFT code (40 atoms): 167 s on 8 vCPUs (AMD EPYC).", "r²SCAN relaxations and single points along a slip, in the DFT code, 17 runs (40 atoms): 200 to 1,478 s each on 16 vCPUs (AMD EPYC).", "PBEsol search for the perfect crystal's volume, in the DFT code (8 atoms): 12 s on 8 vCPUs (AMD EPYC).", "PBEsol single points on r²SCAN's structures, in the DFT code (40 atoms): 129 s on 16 vCPUs (AMD EPYC).", "RPBE search for the perfect crystal's volume, in the DFT code (8 atoms): 23 s on 8 vCPUs (AMD EPYC).", "RPBE single points on r²SCAN's structures, in the DFT code (40 atoms): 101 s on 16 vCPUs (AMD EPYC).", "LDA search for the perfect crystal's volume, in the DFT code (8 atoms): 17 s on 8 vCPUs (AMD EPYC).", "LDA single points on r²SCAN's structures, in the DFT code (40 atoms): 112 s on 16 vCPUs (AMD EPYC)."]}